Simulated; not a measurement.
{"formula": "NaGe", "space_group": "C2/c", "property": "band gap", "method": {"name": "HSE06, without phonons or spin–orbit coupling, but for the values that name the coupling", "program": "dft", "known_error": "In our tests on 150 semiconductors to which it gave 1 to 4 eV, HSE06 missed the measured gap by 0.3 eV on average, and was up to about 1 eV too narrow in ionic ones."}, "notes": ["HSE06's band edges were sought on its k-mesh, at points where the ground state's bands lie at or near their edges, and where its own levels pointed to a narrower gap. So a place that symmetry doesn't fix is usually taken from those bands, and is only rough.", "Coordinates of k are in the reciprocal axes of the conventional cell."], "values": {"band_gap_eV": 1.15, "gap_type": "indirect", "valence_top_at": "near k = (0.25, 0.5, −0.25)", "conduction_bottom_at": "zone-boundary point k = (1, 0, 0)", "least_direct_gap_eV": 1.26, "least_direct_gap_at": "zone-boundary point k = (1, 0, 0)", "band_gap_with_spin_orbit_eV": 1.14}, "structure": {"cell": {"a": 12.182, "b": 6.546, "c": 11.185, "beta": 117.87}, "sites": [["Na", "8f", 0.1335, 0.0869, 0.4486], ["Na", "8f", 0.1435, 0.3351, 0.1416], ["Ge", "8f", 0.0682, 0.1951, 0.6866], ["Ge", "8f", 0.1003, 0.4623, 0.8623]], "relaxed_in": "r²SCAN", "starting_structure": "a guess, made by putting other elements into another crystal's structure, and relaxing or resizing it with learned potentials"}, "ground_state": {"method": "r²SCAN", "program": "dft", "energy_above_hull_meV_per_atom": 0, "band_gap_eV": 1.07, "magnetic_order": "none"}, "notes_on_the_results": {"notes": ["The gap with spin–orbit coupling is HSE06's, less the 0.01 eV that the coupling takes from the gap in r²SCAN on this structure."]}, "run_times": {"this_property": ["HSE06 single point with band energies (16 atoms, 48 k-points, bands at 6 k-points): 24 s on 32 vCPUs (Intel Xeon).", "r²SCAN+SOC single point with band energies (16 atoms, 24 k-points, with a search for the band edges over many further k-points): 31 s on 16 vCPUs (Intel Xeon).", "Together these used 21 vCPU-minutes.", "Of these, the runs added for a study of the band edges with spin–orbit coupling (methods run: r²SCAN+SOC) used 8.3 vCPU-minutes.", "A calculation may also rest on runs that weren't added for it."]}}